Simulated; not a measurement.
{"material": "I4/mmm Y₂BiO₂(001) on P2₁/c SrNb₂O₆(010)", "family": "metals on semiconductors and insulators", "design": {"substrate": "SrNb2O6", "film": "Y2BiO2", "fit": 1}, "method": "One abrupt interface between two stoichiometric slabs in vacuum, at 0 K, with the film strained to the substrate. Indices are on the axes of each space group's standard setting. Each crystal was relaxed beforehand in r²SCAN+rVV10 in VASP. The learned potential PET-MAD ranked its faces and endings, and with D3 chose the arrangement, and but for magnetic metals and some other magnets set the film's thinning and inner displacements and each slab's far face, which DFT holds as they are. r²SCAN+rVV10 in our DFT code (PAW, 480 eV, dipole correction) relaxed up to 6 Å on each side of the interface, and the same atoms of each slab alone, for up to three pairs of endings. The values are those of the pair with the highest work of separation less the cost of its two cuts, which is the potential's less what the bare slabs gain in DFT. Band edges are those of the unstrained bulk crystals in HSE06, plus any spin–orbit shift from r²SCAN in VASP, lined up by the atoms' potentials in each slab's middle, and followed to the interface along any field there.", "check_against_measurements": {"summary": "The barriers were compared with published measurements on 249 pairs, whatever face was measured and with a pair's two barriers related by its measured gap, and were 0.45 eV off for electrons and 0.53 for holes (root mean square), with the largest misses on wide gaps. Their differences between two substrates under one metal beat predicting none, though for electrons only narrowly without the gaps of over 5 eV, but those between two metals on one substrate didn't: they were 0.44 eV off against 0.38, though 70% of those measured at 0.2 eV or more had the right sign. The works were compared with those of 62 pairs, mostly from liquid drops on ceramics or glass and then raised by 28% (the median by which the solid metals' calculated surface energies exceed their liquids' measured surface tensions), and were 0.76 J/m² too high on average, most of all on nitrides, SiC and diamond, and their differences were worse than predicting none (1.04 against 0.54 J/m²). The dipole is unchecked. Where two metals' barriers were calculated to differ by 0.65 eV or more, the measured difference was typically a third of that, so a ranking of metals is the calculation's, and may not hold in real contacts. The 25 electron barriers that were calculated at 0.6 eV or less, with 1.5 eV or more for holes, were 0.5 eV too low on average. About a fifth of the library was added after this comparison: most of its magnets, ordered alloys and semimetals, every crystal of over 24 atoms, and those with Pr, Nd or a noble gas. Eleven electron barriers with those metals, seven of them Cr's, were then 0.77 eV off, or 0.43 without Cr on BN, which was 2.2 eV too low. Three more were stopped unfinished.", "properties": {"electron barrier": {"bar": "missed, with an error in a change of substrate of 0.63 eV, against a bar of 0.40 and 1.31 for predicting no change", "least_change_taken_as_resolved": "0.65 eV"}, "hole barrier": {"bar": "missed, with an error in a change of substrate of 0.80 eV, against a bar of 0.40 and 1.71 for predicting no change", "least_change_taken_as_resolved": "0.8 eV"}}, "failed": {"a barrier's change between two metals on one substrate": "an error of 0.44 eV, against a bar of 0.40 and 0.38 for predicting no change", "work of separation": "an error in a change of 1.04 J/m², against a bar of 0.45 and 0.54 for predicting no change"}}, "warnings": ["Only those faces of SrNb₂O₆ that have small cells were tried, so it may have one of lower energy.", "Nothing tests whether the two crystals would react, or whether this interface could be grown. Other faces, endings or oxygen contents can give very different values."], "caution": "Some of these results are doubtful; see the notes after them.", "substrate": {"formula": "SrNb2O6", "space_group": "P2_1/c", "lattice_lengths_A": [7.688, 5.586, 11.003], "face": "(010)", "cells_in_the_ending": 1, "outer_planes_before_relaxing": "O₂, O₃ at 0.4 Å, SrNb₂O at 1.0 Å, SrNb₂O at 1.4 Å", "hse06_gap_eV": 4.51, "r2scan_rvv10_gap_without_spin_orbit_coupling_eV": 3.51, "spin_orbit_coupling_included": true, "bare_ionisation_energy_eV": 7.72, "bare_electron_affinity_eV": 3.21}, "film": {"formula": "Y2BiO2", "space_group": "I4/mmm", "lattice_lengths_A": [3.855, 3.855, 13.401], "face": "(001)", "cells_in_the_ending": 1, "outer_planes_before_relaxing": "Y, O₂ at 1.1 Å, Y at 2.2 Å", "note": "The lattice lengths are the unstrained crystal's, and the bare levels the strained film's.", "bare_work_function_eV": 4.16}, "fit": "6 cells of Y₂BiO₂(001) on 1 of SrNb₂O₆(010), with [010] along [100], in 84.6 Å² and 186 atoms; the film is strained by −0.3% and −4.9% in the plane and +2.2% along its normal", "values": {"electron_barrier_eV": 0.19, "hole_barrier_eV": 4.32, "work_of_separation_J_per_m2": 2.13, "shortest_distance_across_A": 2.35, "interface_dipole_eV": 0.76}, "standard_errors": {"electron_barrier_eV": 0.2, "hole_barrier_eV": 0.2, "interface_dipole_eV": 0.2}, "definitions": {"electron_barrier_eV": "The substrate's conduction edge less the Fermi level.", "hole_barrier_eV": "The Fermi level less the substrate's valence edge.", "work_of_separation_J_per_m2": "The energy to part the interface into two relaxed slabs, with the film still strained.", "shortest_distance_across_A": "The shortest distance between an atom of the substrate and one of the film.", "interface_dipole_eV": "How far joining raises the film's levels against the substrate's, from where a common vacuum level puts them.", "standard_errors": "Rough allowances for tied endings, a field in a slab, charge in r²SCAN's bands or a semimetal's gap on the k-mesh. They aren't statistical, and leave out the method's own error."}, "search": ["the learned potential PET-MAD, with D3's dispersion, relaxed 32 placings of 2 pairs of endings, and has a work of separation of 2.32 J/m² for this one", "SrNb₂O₆ ends, before relaxing and in one cell of its face, in O₂, O₃ at 0.4 Å, SrNb₂O at 1.0 Å, SrNb₂O at 1.4 Å", "Y₂BiO₂ ends, before relaxing and in one cell of its face, in Y, O₂ at 1.1 Å, Y at 2.2 Å"], "other_endings": [], "bonding": "shortest distance across 2.35 Å (Y–O, the film's atom first); contacts within 1.17 times their covalent radii and 0.7 Å of both atoms' shortest: Y–O 15.4 per nm² at 2.35–2.86 Å", "structure": {"cell_A": [[7.688, 0.0, 0.0], [0.068, 11.002, 0.0], [0.0, 0.0, 46.08]], "symbols": "O O O O O Sr Nb O Nb Nb O Nb Sr O O O O O O O O O O Sr Nb O Nb Nb O Nb Sr O O O O O O O O O O Sr Nb O Nb Nb O Nb Sr O O O O O O O O O O Sr Nb O Nb Nb O Nb Sr O O O O O O O O O O Sr Nb O Nb Nb O Nb Sr O O O O O O O O O O Sr Nb O Nb Nb O Nb Sr O O O O O O O O O O Sr Nb O Nb Nb O Nb Sr O O O O O Bi Y O O Y Bi Y O O Y Bi Y O O Y Bi Y O O Y Bi Y O O Y Bi Y O O Y Bi Y O O Y Bi Y O O Y Bi Y O O Y Bi Y O O Y Bi Y O O Y Bi Y O O Y", "substrate_atoms": 126, "positions_from_the_learned_potential_A": [[3.73, 0.2, 6.88], [0.1, 0.2, 6.88], [5.83, 9.2, 7.23], [3.61, 3.3, 7.31], [0.25, 3.3, 7.33], [5.8, 6.05, 8.1], [4.01, 9.54, 7.88], [5.77, 1.58, 8.21], [7.74, 9.54, 7.88], [0.03, 1.71, 8.1], [1.99, 9.26, 7.77], [3.83, 1.71, 8.09], [1.95, 4.87, 8.34], [7.53, 7.68, 8.67], [4.09, 7.69, 8.67], [1.93, 1.41, 8.69], [7.54, 10.48, 9.4], [4.18, 10.47, 9.4], [4.13, 5.15, 9.56], [7.46, 5.14, 9.57], [1.95, 6.83, 10.06], [4.1, 2.29, 10.09], [7.47, 2.27, 10.1], [2.0, 10.73, 10.66], [3.75, 7.1, 10.59], [1.95, 3.94, 10.68], [7.73, 7.11, 10.62], [0.08, 3.9, 10.99], [5.8, 7.09, 10.78], [4.01, 3.91, 11.02], [5.78, 0.52, 10.98], [0.44, 8.68, 11.58], [3.5, 8.67, 11.6], [5.8, 4.04, 11.61], [0.26, 5.81, 12.03], [3.66, 5.8, 12.03], [3.59, 0.29, 12.39], [0.27, 0.29, 12.4], [5.84, 9.58, 12.82], [3.47, 3.17, 12.83], [0.4, 3.18, 12.86], [5.8, 5.93, 13.42], [4.08, 9.43, 13.43], [5.76, 1.62, 13.43], [0.15, 9.42, 13.47], [7.61, 1.59, 13.77], [1.99, 9.39, 13.8], [3.68, 1.57, 13.81], [1.95, 5.08, 13.82], [7.36, 7.82, 14.37], [4.29, 7.83, 14.4], [1.91, 1.42, 14.41], [7.49, 10.72, 14.84], [4.17, 10.72, 14.85], [4.14, 5.22, 15.18], [7.46, 5.21, 15.19], [1.95, 6.92, 15.62], [4.26, 2.33, 15.63], [7.33, 2.32, 15.66], [1.99, 10.58, 16.21], [3.71, 7.07, 16.22], [1.96, 3.88, 16.23], [7.64, 7.09, 16.26], [0.11, 3.91, 16.56], [5.8, 7.12, 16.6], [4.04, 3.93, 16.6], [5.77, 0.42, 16.61], [0.43, 8.68, 17.17], [3.5, 8.67, 17.2], [5.81, 4.08, 17.21], [0.3, 5.79, 17.63], [3.62, 5.79, 17.64], [3.59, 0.29, 17.98], [0.27, 0.29, 17.98], [5.84, 9.58, 18.41], [3.47, 3.17, 18.42], [0.4, 3.18, 18.45], [5.8, 5.93, 19.01], [4.08, 9.43, 19.01], [5.76, 1.62, 19.02], [0.15, 9.42, 19.05], [7.61, 1.59, 19.36], [1.99, 9.39, 19.39], [3.68, 1.57, 19.4], [1.95, 5.08, 19.4], [7.36, 7.82, 19.96], [4.29, 7.83, 19.99], [1.91, 1.42, 20.0], [7.49, 10.72, 20.43], [4.17, 10.72, 20.43], [4.09, 5.25, 20.79], [7.5, 5.26, 20.77], [1.96, 7.02, 21.29], [4.27, 2.3, 21.25], [7.3, 2.29, 21.28], [1.98, 10.62, 21.82], [3.81, 7.15, 21.82], [1.95, 3.93, 22.04], [0.06, 7.17, 21.82], [7.64, 3.91, 22.1], [5.81, 7.23, 22.16], [3.99, 3.91, 22.13], [5.77, 0.16, 22.17], [0.44, 8.69, 22.97], [3.48, 8.67, 22.98], [5.8, 4.22, 22.7], [0.24, 5.86, 23.23], [3.67, 5.85, 23.25], [3.65, 0.25, 23.65], [0.23, 0.29, 23.72], [5.83, 9.47, 24.31], [3.73, 3.17, 24.07], [0.16, 3.18, 24.0], [5.8, 6.16, 24.38], [3.89, 9.38, 24.8], [5.84, 2.1, 26.18], [7.7, 9.33, 24.84], [7.47, 1.61, 24.99], [1.97, 9.28, 25.49], [4.36, 1.57, 24.87], [1.95, 4.8, 24.51], [7.36, 7.78, 25.86], [4.3, 7.84, 25.82], [1.11, 2.13, 26.31], [7.45, 10.76, 26.17], [4.15, 10.89, 26.12], [7.64, 5.69, 39.2], [5.73, 7.53, 36.74], [5.72, 5.7, 35.52], [7.65, 7.53, 35.62], [7.64, 5.7, 34.45], [5.73, 7.53, 32.21], [7.66, 5.74, 29.92], [7.69, 7.56, 28.71], [5.72, 5.72, 28.75], [5.74, 7.6, 27.66], [7.62, 2.02, 39.2], [5.71, 3.86, 36.74], [5.69, 2.03, 35.52], [7.63, 3.86, 35.62], [7.61, 2.03, 34.45], [5.71, 3.86, 32.21], [7.64, 2.01, 30.12], [7.62, 3.84, 28.8], [5.7, 2.03, 29.04], [5.7, 3.75, 27.81], [7.66, 9.36, 39.2], [5.68, 0.19, 36.74], [5.74, 9.36, 35.52], [7.61, 0.19, 35.62], [7.66, 9.36, 34.45], [5.69, 0.19, 32.21], [7.7, 9.37, 29.96], [7.64, 0.23, 28.87], [5.75, 9.37, 28.86], [5.7, 0.26, 27.78], [3.8, 5.69, 39.2], [1.88, 7.53, 36.74], [1.87, 5.7, 35.52], [3.81, 7.53, 35.62], [3.79, 5.7, 34.45], [1.89, 7.53, 32.21], [3.77, 5.74, 29.9], [3.77, 7.56, 28.68], [1.87, 5.72, 28.71], [1.87, 7.62, 27.52], [3.78, 2.02, 39.2], [1.86, 3.86, 36.74], [1.85, 2.03, 35.52], [3.78, 3.86, 35.62], [3.77, 2.03, 34.45], [1.87, 3.86, 32.21], [3.77, 2.0, 30.11], [3.79, 3.83, 28.79], [1.87, 1.99, 29.03], [1.84, 3.71, 27.82], [3.82, 9.36, 39.2], [1.84, 0.19, 36.74], [1.9, 9.36, 35.52], [3.76, 0.19, 35.62], [3.82, 9.36, 34.45], [1.84, 0.19, 32.21], [3.78, 9.37, 29.94], [3.74, 0.22, 28.83], [1.89, 9.38, 28.72], [1.82, 0.26, 27.62]], "relaxed_positions_A": [[3.73, 0.2, 6.88], [0.1, 0.2, 6.88], [5.83, 9.2, 7.23], [3.61, 3.3, 7.31], [0.25, 3.3, 7.33], [5.8, 6.05, 8.1], [4.01, 9.54, 7.88], [5.77, 1.58, 8.21], [7.74, 9.54, 7.88], [0.03, 1.71, 8.1], [1.99, 9.26, 7.77], [3.83, 1.71, 8.09], [1.95, 4.87, 8.34], [7.53, 7.68, 8.67], [4.09, 7.69, 8.67], [1.93, 1.41, 8.69], [7.54, 10.48, 9.4], [4.18, 10.47, 9.4], [4.13, 5.15, 9.56], [7.46, 5.14, 9.57], [1.95, 6.83, 10.06], [4.1, 2.29, 10.09], [7.47, 2.27, 10.1], [2.0, 10.73, 10.66], [3.75, 7.1, 10.59], [1.95, 3.94, 10.68], [7.73, 7.11, 10.62], [0.08, 3.9, 10.99], [5.8, 7.09, 10.78], [4.01, 3.91, 11.02], [5.78, 0.52, 10.98], [0.44, 8.68, 11.58], [3.5, 8.67, 11.6], [5.8, 4.04, 11.61], [0.26, 5.81, 12.03], [3.66, 5.8, 12.03], [3.59, 0.29, 12.39], [0.27, 0.29, 12.4], [5.84, 9.58, 12.82], [3.47, 3.17, 12.83], [0.4, 3.18, 12.86], [5.8, 5.93, 13.42], [4.08, 9.43, 13.43], [5.76, 1.62, 13.43], [0.15, 9.42, 13.47], [7.61, 1.59, 13.77], [1.99, 9.39, 13.8], [3.68, 1.57, 13.81], [1.95, 5.08, 13.82], [7.36, 7.82, 14.37], [4.29, 7.83, 14.4], [1.91, 1.42, 14.41], [7.49, 10.72, 14.84], [4.17, 10.72, 14.85], [4.14, 5.22, 15.18], [7.46, 5.21, 15.19], [1.95, 6.92, 15.62], [4.26, 2.33, 15.63], [7.33, 2.32, 15.66], [1.99, 10.58, 16.21], [3.71, 7.07, 16.22], [1.96, 3.88, 16.23], [7.64, 7.09, 16.26], [0.11, 3.91, 16.56], [5.8, 7.12, 16.6], [4.04, 3.93, 16.6], [5.77, 0.42, 16.61], [0.43, 8.68, 17.17], [3.5, 8.67, 17.2], [5.81, 4.08, 17.21], [0.3, 5.79, 17.63], [3.62, 5.79, 17.64], [3.59, 0.29, 17.98], [0.27, 0.29, 17.98], [5.84, 9.58, 18.41], [3.47, 3.17, 18.42], [0.4, 3.18, 18.45], [5.8, 5.93, 19.01], [4.08, 9.43, 19.01], [5.76, 1.62, 19.02], [0.15, 9.42, 19.05], [7.61, 1.59, 19.36], [1.99, 9.39, 19.39], [3.68, 1.57, 19.4], [1.95, 5.08, 19.4], [7.36, 7.82, 19.96], [4.29, 7.83, 19.99], [1.91, 1.42, 20.0], [7.49, 10.72, 20.43], [4.17, 10.72, 20.43], [4.09, 5.25, 20.76], [7.49, 5.26, 20.77], [1.95, 7.09, 21.27], [4.28, 2.29, 21.21], [7.3, 2.28, 21.24], [2.0, 10.6, 21.86], [3.81, 7.11, 21.83], [1.95, 3.9, 21.96], [0.06, 7.12, 21.83], [7.63, 3.9, 22.11], [5.8, 7.23, 22.17], [3.96, 3.9, 22.11], [5.8, 0.12, 22.2], [0.38, 8.68, 22.99], [3.52, 8.66, 23.02], [5.78, 4.22, 22.67], [0.25, 5.82, 23.23], [3.64, 5.8, 23.23], [3.69, 0.26, 23.65], [0.28, 0.31, 23.73], [5.83, 9.58, 24.37], [3.69, 3.1, 24.02], [0.1, 3.15, 24.0], [5.78, 6.13, 24.39], [3.86, 9.41, 24.81], [5.84, 2.1, 26.16], [7.7, 9.33, 24.84], [7.54, 1.59, 25.05], [1.98, 9.31, 25.52], [4.35, 1.58, 24.9], [1.94, 4.71, 24.53], [7.36, 7.79, 25.86], [4.34, 7.92, 25.83], [1.22, 2.15, 26.28], [7.48, 10.82, 26.18], [4.06, 11.02, 26.15], [7.65, 5.65, 39.28], [5.73, 7.49, 36.82], [5.72, 5.65, 35.6], [7.65, 7.49, 35.69], [7.64, 5.65, 34.53], [5.74, 7.49, 32.28], [7.66, 5.7, 29.99], [7.69, 7.5, 28.74], [5.72, 5.68, 28.87], [5.74, 7.51, 27.67], [7.62, 1.98, 39.28], [5.71, 3.82, 36.82], [5.7, 1.99, 35.6], [7.63, 3.82, 35.69], [7.62, 1.99, 34.53], [5.71, 3.82, 32.28], [7.64, 1.96, 30.15], [7.62, 3.8, 28.87], [5.7, 1.97, 29.07], [5.69, 3.74, 27.86], [7.67, 9.32, 39.28], [5.69, 0.15, 36.82], [5.74, 9.32, 35.6], [7.61, 0.15, 35.69], [7.66, 9.32, 34.53], [5.69, 0.15, 32.28], [7.7, 9.32, 29.97], [7.64, 0.18, 28.89], [5.75, 9.32, 28.84], [5.7, 0.22, 27.79], [3.8, 5.65, 39.28], [1.89, 7.49, 36.82], [1.88, 5.65, 35.6], [3.81, 7.49, 35.69], [3.8, 5.65, 34.53], [1.89, 7.49, 32.28], [3.78, 5.71, 29.98], [3.78, 7.5, 28.72], [1.87, 5.69, 28.83], [1.87, 7.54, 27.57], [3.78, 1.98, 39.28], [1.86, 3.82, 36.82], [1.85, 1.99, 35.6], [3.79, 3.82, 35.69], [3.77, 1.99, 34.53], [1.87, 3.82, 32.28], [3.78, 1.94, 30.16], [3.79, 3.79, 28.9], [1.87, 1.93, 29.06], [1.86, 3.71, 27.91], [3.82, 9.32, 39.28], [1.84, 0.15, 36.82], [1.9, 9.32, 35.6], [3.76, 0.15, 35.69], [3.82, 9.32, 34.53], [1.85, 0.15, 32.28], [3.8, 9.32, 29.96], [3.75, 0.17, 28.87], [1.9, 9.33, 28.75], [1.84, 0.22, 27.65]], "largest_force_eV_per_A": 0.071}, "notes_on_the_results": {"known_limit": "The crystals have begun to react or mix, which the values include, where atoms have lost at least half of their shortest bonds to their own crystal and are bonded to the other: 1 O of SrNb₂O₆ (from Nb to Y). Against measurements of liquid metals on crystals with a gap, this method's works of separation did worse than predicting no change. They are those of ideal, clean faces, and can be many times the measured ones, above all on diamond, SiC and nitrides. ", "warnings": ["The Fermi level has reached r²SCAN's own conduction band, whose carriers hold it back, so the barriers are less sure. The edges are read just behind the relaxed atoms.", "The joined cell has rearranged, moving an atom of O in SrNb₂O₆ by 1.6 Å, and another search could end elsewhere."]}, "run_times": ["structure search with the learned potential PET-MAD and D3 (186 atoms): 422 s on 16 vCPUs (AMD EPYC).", "r²SCAN+rVV10 potentials and edges of a bulk crystal in our DFT code (36 atoms): 17 s on 16 vCPUs (AMD EPYC).", "HSE06 band edges of a bulk crystal in our DFT code (36 atoms): 12 s on 60 vCPUs (AMD EPYC).", "r²SCAN+rVV10 relaxation of a slab in our DFT code, 3 runs (60 to 186 atoms): 53 to 718 s each on 16 vCPUs (AMD EPYC, Intel Xeon).", "r²SCAN+rVV10 single point of a slab in our DFT code (186 atoms): 279 s on 60 vCPUs (AMD EPYC).", "r²SCAN+rVV10 single point of a slab in our DFT code, 2 runs (60 to 126 atoms): 60 to 220 s each on 16 vCPUs (AMD EPYC, Intel Xeon)."]}